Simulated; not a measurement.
{"series": "Adsorption of SiMe3Cl on α-Al₂O₃(1-102)", "what_changes": "how the surface is ended", "about": "These values are gathered from the members' own records, and the series may have further members that aren't given here. A pair of members is compared in the methods that have both. The methods disagree on it if two put it in opposite orders, each by more than any stated margin, and it's otherwise too close to tell if one is within that margin. Signs are counted likewise. A percentage is null where the mean size is within the margin. Agreement between methods doesn't show that they're right.", "quantities": [{"quantity": "adsorption energy, in eV", "methods_and_checks": ["Plane-wave PAW DFT, with one adsorbate in a periodic slab's cell. A learned potential proposed the poses, r²SCAN+rVV10 relaxed the best, and the other functionals took its lowest structure, which they relaxed again on metals and left as it was elsewhere, so another form may be lower in them. Each value is for the lowest structure found in which the adsorbate stays whole, counted from the clean slab and the free adsorbate, and is negative for binding. A member that reacted in every start, or in effect in its lowest structure, is missing. Reactions weren't searched for and no barrier was calculated, so a member with no remark on a lower product may be only metastable too. Members can also differ in their cell, as each one's coverage shows, and unlike surfaces in their slab's thickness and in how fully they're ended."], "members": [{"member": "bare α-Al₂O₃(1-102)", "note": "0.8 per nm²; Cl bonded to the surface's Al at 2.49 Å; the search also met a lower product of a reaction, at -1.63 eV in r²SCAN+rVV10; its class is unchecked against measurements", "r²SCAN+rVV10": -0.91, "rev-vdW-DF2": -0.78, "RPBE-D3": -0.83, "HSE06-D3": -1.06, "ωB97M-V": -0.99}, {"member": "fluorinated α-Al₂O₃(1-102), with 8.2 terminal F and 8.2 bridging F per nm²", "note": "0.8 per nm²; Cl bonded to the surface's Al at 2.29 Å, with 2 Al–O and 1 Al–F bonds of the slab opened; counted from a metastable form of the clean slab; its class is unchecked against measurements", "r²SCAN+rVV10": -1.22, "rev-vdW-DF2": -1.06, "RPBE-D3": -0.99, "HSE06-D3": -1.2, "ωB97M-V": -1.24}, {"member": "hydroxylated α-Al₂O₃(1-102), with 4.1 terminal OH and 4.1 bridging OH per nm²", "note": "0.8 per nm²; Cl partly bonded to the surface's Al at 2.65 Å, hydrogen-bonded; counted from a metastable form of the clean slab; the search also met a lower product of a reaction, at -1.82 eV in r²SCAN+rVV10; its class is unchecked against measurements", "r²SCAN+rVV10": -0.56, "rev-vdW-DF2": -0.41, "RPBE-D3": -0.44, "HSE06-D3": -0.65, "ωB97M-V": -0.62}], "agreement": {"margin": 0.05, "all methods": {"on_each_member's_sign": {"agree": 3, "disagree": 0}, "on_each_pair's_order": {"agree": 3, "disagree": 0}}, "rev-vdW-DF2 against r²SCAN+rVV10": {"on_each_member's_sign": {"agree": 3, "disagree": 0}, "on_each_pair's_order": {"agree": 3, "disagree": 0}, "mean_difference": 0.147, "mean_absolute_difference_as_percent_of_the_mean_size": 16.4, "mean_absolute_difference_in_changes_between_members_as_percent_of_their_mean_size": 4.5}, "RPBE-D3 against r²SCAN+rVV10": {"on_each_member's_sign": {"agree": 3, "disagree": 0}, "on_each_pair's_order": {"agree": 3, "disagree": 0}, "mean_difference": 0.143, "mean_absolute_difference_as_percent_of_the_mean_size": 16.0, "mean_absolute_difference_in_changes_between_members_as_percent_of_their_mean_size": 22.7}, "HSE06-D3 against r²SCAN+rVV10": {"on_each_member's_sign": {"agree": 3, "disagree": 0}, "on_each_pair's_order": {"agree": 3, "disagree": 0}, "mean_difference": -0.0733, "mean_absolute_difference_as_percent_of_the_mean_size": 9.7, "mean_absolute_difference_in_changes_between_members_as_percent_of_their_mean_size": 25.8}, "ωB97M-V against r²SCAN+rVV10": {"on_each_member's_sign": {"agree": 3, "disagree": 0}, "on_each_pair's_order": {"agree": 3, "disagree": 0}, "mean_difference": -0.0533, "mean_absolute_difference_as_percent_of_the_mean_size": 5.9, "mean_absolute_difference_in_changes_between_members_as_percent_of_their_mean_size": 9.1}}}]}